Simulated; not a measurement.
{"formula": "YCm5N6", "space_group": "C2/m", "property": "plasma frequency and Fermi velocity", "method": {"name": "r²SCAN", "program": "The DFT code and BoltzTraP2 26.3.1", "known_error": "In our tests on 28 metals, its plasma frequencies missed the measured ones by 13% in the median and were mostly too high, most of all in the magnets Fe and FeSn, at 1.7 and 2.6 times the measured."}, "notes": ["BoltzTraP2 interpolated the bands from 904 irreducible k-points. The sums over the Fermi surface are at 300 K, without spin–orbit coupling. The plasma frequency is Drude's, unscreened. All electrons are taken to have one mean free path λ, which isn't calculated. Correlations that make electrons heavier are left out.", "In reality an actinide's 5f bands are much changed by spin–orbit coupling and by correlation, which are left out, so these figures are only a rough guide wherever those bands reach the Fermi level.", "These are the figures of the magnetic order that is given, and can change much with that order.", "The remaining notes are on the crystal's structure and ground state.", "Nearly all the compounds of Cm from which the hull is built are copies of like elements' compounds, so a missing competing phase is likelier than usual.", "r²SCAN can choose the wrong magnetic order in a metal."], "values": {"plasma_frequency_eV": 1.74, "rms_fermi_velocity_1e5_m_per_s": 4.73, "resistivity_times_mean_free_path_1e-16_ohm_m2": 81.6, "lowest_plasma_frequency_eV": 1.73, "highest_plasma_frequency_eV": 1.75, "resistivity_times_mean_free_path_along_best_axis_1e-16_ohm_m2": 80.7, "resistivity_times_mean_free_path_along_worst_axis_1e-16_ohm_m2": 82.9, "spin_polarisation_of_current_percent": 90}, "structure": {"cell": {"a": 6.14, "b": 10.637, "c": 6.139, "beta": 109.46}, "sites": [["Y", "2a", 0, 0, 0], ["Cm", "2d", 0, 0.5, 0.5], ["Cm", "4g", 0, 0.3332, 0], ["Cm", "4h", 0, 0.1659, 0.5], ["N", "4i", 0.2462, 0, 0.7518], ["N", "8j", 0.247, 0.1645, 0.2474]], "relaxed_in": "r²SCAN", "starting_structure": "a guess, made by putting other elements into another crystal's structure, with its cell estimated from like compounds, by learned potentials and a fit to DFT's volumes"}, "ground_state": {"method": "r²SCAN", "program": "dft", "energy_above_hull_meV_per_atom": 7, "magnetic_order": "ferromagnetic"}, "notes_on_the_results": {"notes": ["The plasma frequency is 1.75 eV at 19° from the normal to the ab plane, 1.74 at 19° from a and 1.73 along b, with a root mean square of 1.74.", "The resistivity times λ is 80.7 × 10⁻¹⁶ Ω m² at 18° from the normal to the bc plane, 81.4 at 18° from c and 82.9 along b, with a harmonic mean of 81.6.", "The mean plasma frequency is 1.70 eV for the majority spin and 0.38 eV for the minority spin, which add in squares. In these sums the two spins have 0.06 and 0.02 states per eV and atom, with root-mean-square velocities of 5.18 and 2.28 × 10⁵ m/s. With one relaxation time, the current's spin polarisation is 90%, in favour of the majority spin."]}, "run_times": {"this_property": ["r²SCAN single point with band energies, 7 runs (12 atoms, 8×8×8 k-mesh, spin-polarised): from 75 s (bands at 366 k-points) to 2.1 min (bands at 320 k-points) on 16 vCPUs, summing to 11 min.", "BoltzTraP2, band interpolation and Boltzmann transport, 3 runs (12 atoms): from 3 s (7 bands, 129 irreducible k-points) to 7 s (9 bands, 904 irreducible k-points) on 4 vCPUs (AMD EPYC), summing to 14 s.", "Together these used 2.9 vCPU-hours."]}}